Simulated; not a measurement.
{"material": "I4/mcm KN₃(100) on R-3m Al₄C₃(0001)", "family": "junctions of semiconductors and insulators", "design": {"substrate": "Al4C3", "film": "KN3", "fit": 1}, "method": "One abrupt interface between two stoichiometric slabs in vacuum, at 0 K, with the film strained to the substrate. Indices are on the axes of each space group's standard setting. Each crystal was relaxed beforehand in r²SCAN+rVV10 in VASP. The learned potential PET-MAD ranked its faces and endings, and with D3 chose the arrangement, and but for magnetic metals and some other magnets set the film's thinning and inner displacements and each slab's far face, which DFT holds as they are. r²SCAN+rVV10 in our DFT code (PAW, 480 eV, dipole correction) relaxed up to 6 Å on each side of the interface, and the same atoms of each slab alone, for up to three pairs of endings. The values are those of the pair with the highest work of separation less the cost of its two cuts, which is the potential's less what the bare slabs gain in DFT. Band edges are those of the unstrained bulk crystals in HSE06, plus any spin–orbit shift from r²SCAN in VASP, lined up by the atoms' potentials in each slab's middle, and followed to the interface along any field there.", "check_against_measurements": {"summary": "The valence offsets were compared with published measurements on 103 pairs, whatever face was measured, and the conduction offsets on 40, many of them derived from measured gaps. They were 0.91 and 0.93 eV off (root mean square). Half of the valence offsets were within 0.38 eV, but 19 missed by over 1 eV, and the worst by 3.9 eV. Sorted afterwards, those with a face that is said to be made neutral by a partly filled plane, or with a warning of a field, did no better than predicting no change, and those with a gap of over 6 eV were about 1.2 eV off. The work and the dipole are unchecked. About a fifth of the library was added after this comparison: most of its magnets, ordered alloys and semimetals, every crystal of over 24 atoms, and those with Pr, Nd or a noble gas.", "properties": {"valence offset": {"bar": "missed, with a mean error in a change of 0.92 eV, against a bar of 0.35 and 1.76 for predicting no change", "least_change_taken_as_resolved": "0.95 eV"}, "conduction offset": {"bar": "missed, with a mean error in a change of 0.70 eV, against a bar of 0.35 and 1.42 for predicting no change", "least_change_taken_as_resolved": "0.95 eV"}}}, "known_limit": "Our DFT code often warns that a k-mesh, which is shifted off Γ, lacks the crystal's symmetry. For 107 bulk crystals with that warning, the HSE06 gaps were within 0.1 eV of VASP's. Its effect on the slabs is untested.", "warnings": ["Nothing tests how far the two crystals would react in time, or whether this interface could be grown. Other faces, endings or oxygen contents can give very different values."], "caution": "Some of these results are doubtful; see the notes after them.", "substrate": {"formula": "Al4C3", "space_group": "R-3m", "lattice_lengths_A": [3.33, 3.33, 24.898], "face": "(0001)", "cells_in_the_ending": 1, "outer_planes_before_relaxing": "Al, C at 0.3 Å, Al at 2.2 Å", "on_the_relaxed_bare_face": "each element's outermost atom lies at a depth of 0.0 Å for Al and 0.2 Å for C", "hse06_gap_eV": 2.14, "r2scan_rvv10_gap_without_spin_orbit_coupling_eV": 1.67, "spin_orbit_coupling_included": false, "bare_ionisation_energy_eV": 4.65, "bare_electron_affinity_eV": 2.5}, "film": {"formula": "KN3", "space_group": "I4/mcm", "lattice_lengths_A": [6.058, 6.058, 6.907], "face": "(100)", "cells_in_the_ending": 1, "outer_planes_before_relaxing": "N₂, K₂N₂ at 0.8 Å, N₂ at 1.7 Å", "on_the_relaxed_bare_face": "each element's outermost atom lies at a depth of 0.0 Å for N and 0.9 Å for K", "note": "The lattice lengths are the unstrained crystal's, and the bare levels the strained film's.", "hse06_gap_eV": 5.52, "r2scan_rvv10_gap_without_spin_orbit_coupling_eV": 4.62, "spin_orbit_coupling_included": false, "bare_ionisation_energy_eV": 6.41, "bare_electron_affinity_eV": 0.89}, "fit": "1 cell of KN₃(100) on 4 of Al₄C₃(0001), with [010] along [10-10], in 38.4 Å² and 132 atoms; the film is strained by −3.6% and −4.8% in the plane and +4.2% along its normal", "values": {"valence_offset_eV": -2.8, "conduction_offset_eV": 0.57, "work_of_separation_J_per_m2": 0.41, "shortest_distance_across_A": 2.18, "interface_dipole_eV": -1.04, "alignment": "straddling (type I), with the lower conduction edge in Al₄C₃ and the higher valence edge in Al₄C₃"}, "standard_errors": {}, "definitions": {"valence_offset_eV": "The film's valence edge less the substrate's.", "conduction_offset_eV": "The film's conduction edge less the substrate's.", "work_of_separation_J_per_m2": "The energy to part the interface into two relaxed slabs, with the film still strained.", "shortest_distance_across_A": "The shortest distance between an atom of the substrate and one of the film.", "interface_dipole_eV": "How far joining raises the film's levels against the substrate's, from where a common vacuum level puts them."}, "search": ["the learned potential PET-MAD, with D3's dispersion, relaxed 32 placings, and has a work of separation of 0.52 J/m² for this one", "Al₄C₃ ends, before relaxing and in one cell of its face, in Al, C at 0.3 Å, Al at 2.2 Å", "KN₃ ends, before relaxing and in one cell of its face, in N₂, K₂N₂ at 0.8 Å, N₂ at 1.7 Å"], "other_endings": [], "bonding": "shortest distance across 2.18 Å (N–Al, the film's atom first); contacts within 1.17 times their covalent radii and 0.7 Å of both atoms' shortest: N–Al 2.6 per nm² at 2.18 Å, K–Al 5.2 per nm² at 3.38–3.47 Å", "structure": {"cell_A": [[0.0, 5.768, 0.0], [-6.661, 0.0, 0.0], [0.0, 0.0, 56.0]], "symbols": "Al C Al C Al C Al Al C Al C Al C Al Al C Al C Al C Al Al C Al C Al C Al Al C Al C Al C Al Al C Al C Al C Al Al C Al C Al C Al Al C Al C Al C Al Al C Al C Al C Al Al C Al C Al C Al Al C Al C Al C Al Al C Al C Al C Al N N K K N N N N N N K K N N N N N N K K N N N N N N K K N N N N N N K K N N N N N N K K N N N N", "substrate_atoms": 84, "positions_from_the_learned_potential_A": [[-3.33, 1.92, 6.68], [-3.33, 5.76, 6.92], [-3.33, 5.76, 8.86], [-3.33, 1.92, 9.87], [-1.66, 0.96, 10.85], [-1.67, 0.96, 12.76], [-3.33, 1.92, 13.1], [-1.67, 0.96, 14.91], [-3.33, 1.92, 15.25], [-3.33, 1.92, 17.16], [-1.67, 0.96, 18.16], [-1.67, 2.88, 19.15], [-1.67, 2.88, 21.06], [-1.67, 0.96, 21.4], [-0.0, 0.0, 23.21], [-1.67, 0.96, 23.55], [-1.67, 0.98, 25.47], [-3.34, 5.76, 26.44], [-3.38, 1.91, 27.45], [-3.37, 1.94, 29.35], [-5.03, 2.86, 29.82], [-5.0, 4.8, 6.68], [-5.0, 2.88, 6.92], [-4.99, 2.88, 8.86], [-5.0, 4.8, 9.87], [-3.33, 3.84, 10.85], [-3.33, 3.85, 12.76], [-5.0, 4.81, 13.1], [-3.33, 3.85, 14.91], [-5.0, 4.81, 15.25], [-5.0, 4.81, 17.16], [-3.33, 3.85, 18.16], [-3.33, 5.77, 19.15], [-3.33, 5.77, 21.06], [-3.33, 3.85, 21.4], [-1.67, 2.88, 23.21], [-3.33, 3.85, 23.55], [-3.33, 3.84, 25.46], [-5.0, 2.9, 26.43], [-4.93, 4.78, 27.53], [-4.96, 4.81, 29.49], [-6.64, 0.02, 29.52], [-0.0, 1.92, 6.68], [-0.0, 5.76, 6.92], [-6.66, 5.76, 8.86], [-0.0, 1.92, 9.87], [-4.99, 0.96, 10.85], [-5.0, 0.96, 12.76], [-0.0, 1.92, 13.1], [-5.0, 0.96, 14.91], [-6.66, 1.92, 15.25], [-6.66, 1.92, 17.16], [-5.0, 0.96, 18.16], [-5.0, 2.88, 19.15], [-5.0, 2.88, 21.06], [-5.0, 0.96, 21.4], [-3.33, 0.0, 23.21], [-5.0, 0.96, 23.55], [-5.0, 0.93, 25.47], [-6.65, 0.0, 26.45], [-6.64, 1.95, 27.41], [-0.03, 1.93, 29.32], [-1.7, 2.88, 29.49], [-1.67, 4.8, 6.68], [-1.67, 2.88, 6.92], [-1.66, 2.88, 8.86], [-1.67, 4.8, 9.87], [-6.66, 3.84, 10.85], [-0.0, 3.85, 12.76], [-1.67, 4.81, 13.1], [-0.0, 3.85, 14.91], [-1.67, 4.81, 15.25], [-1.67, 4.81, 17.16], [-0.0, 3.85, 18.16], [-0.0, 5.77, 19.15], [-0.0, 5.77, 21.06], [-0.0, 3.85, 21.4], [-5.0, 2.88, 23.21], [-6.66, 3.85, 23.55], [-6.65, 3.87, 25.47], [-1.67, 2.9, 26.43], [-1.69, 4.83, 27.44], [-1.65, 4.81, 29.37], [-3.28, 0.06, 29.83], [-5.77, 5.25, 49.31], [-2.44, 3.46, 49.32], [-0.77, 1.47, 48.45], [-4.1, 1.47, 48.45], [-5.77, 4.41, 48.51], [-2.43, 4.3, 48.51], [-5.78, 3.55, 47.69], [-2.43, 5.16, 47.7], [-2.44, 2.25, 46.26], [-5.77, 0.69, 46.27], [-4.1, 4.35, 45.46], [-0.77, 4.35, 45.4], [-2.43, 1.48, 45.37], [-5.77, 1.46, 45.38], [-2.42, 0.71, 44.49], [-5.78, 2.23, 44.49], [-5.57, 5.03, 43.18], [-2.63, 3.67, 43.18], [-0.77, 1.47, 42.29], [-4.1, 1.47, 42.18], [-5.76, 4.35, 42.24], [-2.43, 4.35, 42.24], [-5.96, 3.67, 41.3], [-2.24, 5.03, 41.3], [-2.24, 2.15, 40.02], [-5.96, 0.79, 40.02], [-4.1, 4.35, 39.14], [-0.77, 4.35, 39.03], [-2.43, 1.47, 39.08], [-5.77, 1.47, 39.08], [-2.63, 0.79, 38.14], [-5.57, 2.15, 38.14], [-5.79, 5.12, 36.79], [-2.42, 3.58, 36.8], [-0.77, 1.47, 35.95], [-4.1, 1.46, 35.92], [-5.83, 4.33, 35.93], [-2.37, 4.37, 35.94], [-5.87, 3.53, 35.06], [-2.32, 5.16, 35.07], [-2.39, 2.17, 33.33], [-5.81, 0.76, 33.35], [-4.1, 4.36, 33.19], [-0.76, 4.33, 32.6], [-2.6, 1.29, 32.59], [-5.57, 1.62, 32.59], [-2.79, 0.39, 31.87], [-5.33, 2.51, 31.87]], "relaxed_positions_A": [[-3.33, 1.92, 6.68], [-3.33, 5.76, 6.92], [-3.33, 5.76, 8.86], [-3.33, 1.92, 9.87], [-1.66, 0.96, 10.85], [-1.67, 0.96, 12.76], [-3.33, 1.92, 13.1], [-1.67, 0.96, 14.91], [-3.33, 1.92, 15.25], [-3.33, 1.92, 17.16], [-1.67, 0.96, 18.16], [-1.67, 2.88, 19.15], [-1.67, 2.88, 21.06], [-1.67, 0.96, 21.4], [0.0, 0.0, 23.21], [-1.67, 0.96, 23.55], [-1.67, 0.97, 25.47], [-3.34, 5.76, 26.46], [-3.38, 1.91, 27.44], [-3.36, 1.94, 29.35], [-5.03, 2.84, 29.77], [-5.0, 4.8, 6.68], [-5.0, 2.88, 6.92], [-4.99, 2.88, 8.86], [-5.0, 4.8, 9.87], [-3.33, 3.84, 10.85], [-3.33, 3.85, 12.76], [-5.0, 4.81, 13.1], [-3.33, 3.85, 14.91], [-5.0, 4.81, 15.25], [-5.0, 4.81, 17.16], [-3.33, 3.85, 18.16], [-3.33, 5.77, 19.15], [-3.33, 5.77, 21.06], [-3.33, 3.85, 21.4], [-1.67, 2.88, 23.21], [-3.33, 3.85, 23.55], [-3.33, 3.84, 25.46], [-5.0, 2.9, 26.45], [-4.94, 4.78, 27.53], [-4.96, 4.8, 29.52], [-6.64, 0.02, 29.52], [-0.0, 1.92, 6.68], [-0.0, 5.76, 6.92], [-6.66, 5.76, 8.86], [0.0, 1.92, 9.87], [-4.99, 0.96, 10.85], [-5.0, 0.96, 12.76], [0.0, 1.92, 13.1], [-5.0, 0.96, 14.91], [-6.66, 1.92, 15.25], [-6.66, 1.92, 17.16], [-5.0, 0.96, 18.16], [-5.0, 2.88, 19.15], [-5.0, 2.88, 21.06], [-5.0, 0.96, 21.4], [-3.33, 0.0, 23.21], [-5.0, 0.96, 23.55], [-5.0, 0.93, 25.47], [-6.65, -0.01, 26.47], [-6.64, 1.94, 27.41], [-0.02, 1.93, 29.32], [-1.69, 2.87, 29.48], [-1.67, 4.8, 6.68], [-1.67, 2.88, 6.92], [-1.66, 2.88, 8.86], [-1.67, 4.8, 9.87], [-6.66, 3.84, 10.85], [0.0, 3.85, 12.76], [-1.67, 4.81, 13.1], [0.0, 3.85, 14.91], [-1.67, 4.81, 15.25], [-1.67, 4.81, 17.16], [0.0, 3.85, 18.16], [0.0, 5.77, 19.15], [0.0, 5.77, 21.06], [0.0, 3.85, 21.4], [-5.0, 2.88, 23.21], [-6.66, 3.85, 23.55], [-6.65, 3.87, 25.47], [-1.67, 2.89, 26.45], [-1.68, 4.82, 27.44], [-1.64, 4.8, 29.38], [-3.27, 0.05, 29.75], [-5.75, 5.26, 49.18], [-2.42, 3.47, 49.19], [-0.76, 1.48, 48.32], [-4.09, 1.49, 48.32], [-5.76, 4.42, 48.37], [-2.42, 4.32, 48.38], [-5.76, 3.56, 47.56], [-2.41, 5.17, 47.57], [-2.42, 2.27, 46.13], [-5.76, 0.7, 46.13], [-4.08, 4.37, 45.33], [-0.75, 4.37, 45.27], [-2.41, 1.5, 45.24], [-5.76, 1.47, 45.25], [-2.41, 0.73, 44.36], [-5.76, 2.24, 44.36], [-5.55, 5.05, 43.05], [-2.61, 3.69, 43.05], [-0.75, 1.48, 42.16], [-4.08, 1.48, 42.05], [-5.75, 4.37, 42.11], [-2.42, 4.37, 42.11], [-5.94, 3.69, 41.16], [-2.22, 5.05, 41.16], [-2.22, 2.16, 39.89], [-5.94, 0.81, 39.89], [-4.08, 4.37, 39.01], [-0.75, 4.37, 38.89], [-2.42, 1.48, 38.95], [-5.75, 1.49, 38.95], [-2.61, 0.8, 38.01], [-5.56, 2.16, 38.01], [-5.75, 5.15, 36.71], [-2.41, 3.59, 36.72], [-0.75, 1.49, 35.77], [-4.08, 1.49, 35.74], [-5.78, 4.37, 35.84], [-2.37, 4.38, 35.85], [-5.81, 3.59, 34.96], [-2.34, 5.16, 34.97], [-2.36, 2.27, 33.43], [-5.81, 0.73, 33.42], [-4.08, 4.39, 32.97], [-0.72, 4.33, 32.48], [-2.52, 1.38, 32.68], [-5.57, 1.58, 32.64], [-2.64, 0.49, 31.93], [-5.35, 2.44, 31.89]], "largest_force_eV_per_A": 0.17}, "notes_on_the_results": {"warnings": ["In the joined cell, through much of the slab of KN₃, some distances between neighbours have changed by about 0.3 Å beyond any strain, so it may no longer have the structure that is named."]}, "run_times": ["structure search with the learned potential PET-MAD and D3 (132 atoms): 271 s on 16 vCPUs (AMD EPYC).", "r²SCAN+rVV10 potentials and edges of a bulk crystal in our DFT code, 2 runs (7 to 8 atoms): 4 to 5 s each on 16 vCPUs (AMD EPYC).", "HSE06 band edges of a bulk crystal in our DFT code, 2 runs (7 to 8 atoms): 11 to 17 s each on 16 vCPUs (AMD EPYC).", "r²SCAN+rVV10 relaxation of a slab in our DFT code, 3 runs (48 to 132 atoms): 55 to 441 s each on 16 vCPUs (AMD EPYC, Intel Xeon).", "r²SCAN+rVV10 single point of a slab in our DFT code, 3 runs (48 to 132 atoms): 61 to 100 s each on 16 vCPUs (Intel Xeon)."]}